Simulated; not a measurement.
{"formula": "BaCaZnSb2", "space_group": "Cmc2_1", "property": "Seebeck coefficient against doping and temperature", "of": {"carriers": "electrons"}, "method": {"name": "Boltzmann equation at a constant relaxation time, on HSE06's bands with spin–orbit coupling, as our own script fitted them to its levels and r²SCAN's", "program": "The DFT code and BoltzTraP2 26.3.1", "known_error": "In our tests on 16 doped crystals with gaps under 1 eV in r²SCAN, it missed 66 measured coefficients by 20 μV/K in the median, and nine in ten by under 70. Our checks add no k-points between the lines that a note describes, so a value can occasionally be off by several times what they show, above all where many bands cross near an edge, as in a supercell."}, "notes": ["The undoped values hang on the gap, and the coefficient above all on the assumption that electrons and holes have the same relaxation time. At 300 K they hold only for a perfect crystal, since a real one's defects can outnumber so few carriers.", "Each mass is that of one parabolic band with as many electrons and the same conductivity or Seebeck coefficient. Those are of the electrons alone, and count the undoped crystal's own among them.", "The values without an axis are for grains of all orientations side by side.", "While one sign of carrier conducts, the coefficient depends on how the relaxation time changes with energy, and not on its length. The second set of values has scattering in proportion to the density of states, which in doped crystals missed measurements by more, nearly always falling short, and sometimes had the wrong sign.", "The highest power factor is sought among the dopings of 10¹⁷ to 10²¹ per cm³ that give the coefficient the carriers' own sign, and leave the Fermi level within 0.5 eV of the gap.", "Doping only moves the Fermi level in the static crystal's bands, which is crude at 10²¹ per cm³. Phonon drag and polarons are left out, and whether the crystal can be so doped or so heated isn't calculated.", "The remaining notes are on the crystal's structure and ground state.", "With spin–orbit coupling a gap in r²SCAN+rVV10 is usually too narrow, so it needn't be nearer the real one than the gap without."], "caution": "The crystal's structure or ground state is in some doubt; see the notes after the results.", "structure": {"cell": {"a": 4.639, "b": 18.239, "c": 7.35}, "sites": [["Ba", "4a", 0, 0.2018, 0], ["Ca", "4a", 0, 0.0165, 0.2797], ["Zn", "4a", 0, 0.4121, 0.1242], ["Sb", "4a", 0, 0.1572, 0.5261], ["Sb", "4a", 0, 0.4409, 0.5009]], "relaxed_in": "r²SCAN+rVV10", "starting_structure": "a guess, made by putting other elements into another crystal's structure, and relaxing or resizing it with learned potentials"}, "values": {"net_doping_per_cm3": [1e+18, 1e+19, 1e+20, 1e+21], "seebeck_coefficient_microvolt_per_K": {"300 K": [-370, -183, -54, null], "600 K": [-299, -265, -104, null], "900 K": [-92, -254, -145, null]}, "seebeck_coefficient_with_scattering_by_density_of_states_microvolt_per_K": {"300 K": [-322, -140, -28, null], "600 K": [-266, -214, -61, null], "900 K": [-113, -212, -89, null]}, "seebeck_coefficient_by_axis_microvolt_per_K": {"a": {"300 K": [-370, -183, -54, null], "600 K": [-382, -267, -104, null], "900 K": [-234, -288, -147, null]}, "b": {"300 K": [-370, -183, -54, null], "600 K": [-226, -263, -101, null], "900 K": [22, -214, -141, null]}, "c": {"300 K": [-367, -180, -53, null], "600 K": [-68, -256, -101, null], "900 K": [150, -142, -142, null]}}, "conductivity_over_relaxation_time_1e18_per_ohm_m_s": {"300 K": [0.1, 1.0, 9.2, null], "600 K": [0.14, 0.96, 8.8, null], "900 K": [0.58, 1.1, 8.4, null]}, "conductivity_over_relaxation_time_by_axis_1e18_per_ohm_m_s": {"a": {"300 K": [0.22, 2.2, 20, null], "600 K": [0.28, 2.1, 20, null], "900 K": [1.0, 2.3, 19, null]}, "b": {"300 K": [0.035, 0.34, 3.1, null], "600 K": [0.051, 0.33, 3.0, null], "900 K": [0.25, 0.38, 2.8, null]}, "c": {"300 K": [0.047, 0.46, 4.0, null], "600 K": [0.086, 0.43, 3.9, null], "900 K": [0.48, 0.55, 3.6, null]}}, "undoped_seebeck_coefficient_microvolt_per_K": {"300 K": -45, "600 K": -51, "900 K": -49}, "undoped_seebeck_coefficient_with_scattering_by_density_of_states_microvolt_per_K": {"300 K": null, "600 K": -62, "900 K": -81}, "undoped_seebeck_coefficient_by_axis_microvolt_per_K": {"a": {"300 K": -435, "600 K": -264, "900 K": -206}, "b": {"300 K": null, "600 K": 80, "900 K": 68}, "c": {"300 K": 438, "600 K": 243, "900 K": 187}}, "undoped_conductivity_over_relaxation_time_1e18_per_ohm_m_s": {"300 K": 0.0011, "600 K": 0.098, "900 K": 0.57}, "undoped_conductivity_over_relaxation_time_by_axis_1e18_per_ohm_m_s": {"a": {"300 K": 0.0017, "600 K": 0.16, "900 K": 0.95}, "b": {"300 K": 0.00045, "600 K": 0.042, "900 K": 0.25}, "c": {"300 K": 0.0012, "600 K": 0.095, "900 K": 0.51}}, "undoped_carriers_of_each_sign_per_cm3": {"300 K": 5800000000000000.0, "600 K": 5.6e+17, "900 K": 3.6e+18}, "fermi_level_above_the_conduction_band_bottom_eV": {"300 K": [-0.04, 0.03, 0.19, null], "600 K": [-0.14, -0.02, 0.18, null], "900 K": [-0.16, -0.08, 0.15, null]}, "conductivity_mass_in_electron_masses": {"300 K": [0.28, 0.28, 0.31, null], "600 K": [0.29, 0.29, 0.32, null], "900 K": [0.31, 0.31, 0.34, null]}, "seebeck_mass_in_electron_masses": {"300 K": [0.38, 0.38, 0.39, null], "600 K": [0.39, 0.39, 0.4, null], "900 K": [0.4, 0.4, 0.42, null]}, "highest_power_factor_over_relaxation_time_1e10_W_per_m_K2_s": {"300 K": 3.6, "600 K": 9.8, "900 K": 18}, "doping_at_that_power_factor_per_cm3": {"300 K": 2e+19, "600 K": 6e+19, "900 K": 1e+20}, "seebeck_coefficient_at_that_power_factor_microvolt_per_K": {"300 K": -128, "600 K": -136, "900 K": -127}, "gap_of_these_bands_eV": 0.36}, "ground_state": {"method": "r²SCAN+rVV10", "program": "dft", "energy_above_hull_meV_per_atom": 0, "magnetic_order": "none"}, "notes_on_the_results": {"notes": ["The bands are r²SCAN's, corrected by a fit to HSE06's own levels at 42 k-points. Near the edges the fit misses a point that is left out of it by about 2 meV, on average.", "The bands have a gap of 0.36 eV, against a gap of 0.22 eV in r²SCAN with spin–orbit coupling.", "Within 0.3 eV of their bottom, the conduction bands have minima at the zone-boundary point k = (0, 1, 0) (one valley). Here k is in the reciprocal axes of the conventional cell. Valleys with a barrier of under 15 meV between them count as one. Where two bands cross, the interpolation can make the crossing look like a valley.", "The sums count the calculated bands' states within 1.2 eV of the band edges, with BoltzTraP2's limit on the Fermi function's argument (fd._FD_XMAX) set to 60. For the second set, our script finds the mean squared velocity at each energy in bins of 0.005 meV, on up to eight randomly shifted k-meshes.", "BoltzTraP2 interpolated the bands from 658 k-points that symmetry leaves distinct, and misses further points near the edges by about 1 meV. The crystal's lattice planes lie up to 9.1 Å apart, so each k-point near a band edge was put on a line of 16 across the zone, at right angles to those planes. As a check, the sums were repeated with lines of half as many, and with a Fourier series that is smoother from one line to the next, each time with other random shifts. That changes the given tables of Seebeck coefficients and conductivities by 5% or less, with a coefficient's size taken as at least 86 μV/K and at most 500. Any that it changes by over 5%, or doesn't give, is null, as is an axis's coefficient wherever its conductivity is. So is any mass or power factor that rests on one, or itself changes by over 10%, or whose best doping isn't settled.", "The undoped crystal's own electrons and holes change the coefficient by 10 μV/K or more up to 10¹⁸ per cm³ at 600 K and up to 10¹⁹ at 900 K, and the second set's often at heavier doping and lower temperature too. Those values hang on the gap, and on giving electrons and holes the same relaxation time.", "A Seebeck coefficient is also null where the Fermi level would lie over 0.5 eV beyond the gap, which wasn't calculated.", "The remaining notes are on the crystal's structure and ground state.", "In r²SCAN+rVV10, a gap as narrow as this crystal's is often half the real one, or less."]}, "run_times": {"this_property": ["r²SCAN single point, 2 runs (10 atoms): 13 s (36 k-points) and 26 s (120 k-points) on 4 vCPUs (AMD EPYC).", "r²SCAN single point with band energies (10 atoms, 120 k-points, bands at 102 k-points): 19 s on 16 vCPUs (AMD EPYC).", "r²SCAN single point with band energies (10 atoms, 120 k-points, bands at 18 k-points): 25 s on 4 vCPUs (AMD EPYC).", "r²SCAN+SOC single point with band energies, 7 runs (10 atoms, 60 k-points): from 17 s (bands at 13 k-points) to 44 s (bands at 54 k-points) on 16 vCPUs, summing to 3.5 min.", "Gaussian-process model of a hybrid's correction to the bands, 3 runs: 1 to 2 s each on 4 vCPUs (AMD EPYC), summing to 4 s.", "HSE06+SOC single point with band energies, 4 runs (10 atoms, 36 k-points, light settings): from 1.7 min to 1.8 min (both of those: bands at 6 k-points) on 32 vCPUs (AMD EPYC), summing to 7.0 min.", "r²SCAN+SOC single point with band energies, 4 runs (10 atoms, 60 k-points): from 2.3 min (bands at 106 k-points) to 3.7 min (bands at 105 k-points) on 16 vCPUs (Intel Xeon), summing to 13 min.", "BoltzTraP2, band interpolation and Boltzmann transport, 3 runs (10 atoms, 14 bands): from 30 s to 36 s (both of those: 658 irreducible k-points) on 4 vCPUs (AMD EPYC), summing to 99 s.", "BoltzTraP2, band interpolation and search for valleys (10 atoms, 14 bands, 243 irreducible k-points): 10 s on 4 vCPUs (AMD EPYC).", "Together these used 8.4 vCPU-hours."]}}